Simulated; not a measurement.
{"formula": "AgSe2O5", "space_group": "C2/c", "property": "magnetic ground state among collinear orders", "method": {"name": "r²SCAN+rVV10", "program": "dft", "known_error": "On insulators without a U in our tests, it told rightly whether a magnet has a net moment or is an antiferromagnet in 124 of 135, missed measured ordered moments by 0.4 μB on average, and gave an order to 9 of 22 that really have none. Its competing phases and elements may have used one too. Put on one zero, their energies agreed within 0.13 meV per atom in nine of ten, but about one magnetic run in fifty ended in another state."}, "notes": ["The moments are spins alone, and a site's is that within a sphere whose radius is about 0.4 of its atom's shortest bond.", "A label such as O2 counts that element's sites, in the structure's order.", "Without a U, the gap in r²SCAN+rVV10 of a compound with moments on an open d shell can be several times too narrow."], "caution": "Some of these results are doubtful; see the notes after them.", "structure": {"cell": {"a": 12.396, "b": 5.534, "c": 7.42, "beta": 110.56}, "sites": [["Ag", "4a", 0, 0, 0], ["Se", "8f", 0.1418, 0.4314, 0.3307], ["O", "4e", 0, 0.5765, 0.25], ["O", "8f", 0.1333, 0.2492, 0.1468], ["O", "8f", 0.1325, 0.2451, 0.5038]], "relaxed_in": "r²SCAN+rVV10", "starting_structure": "a guess, made by putting other elements into another crystal's structure, and relaxing or resizing it with learned potentials"}, "values": {"magnetic_order": "antiferromagnetic", "kind_of_order_is_decided_in_this_method": true, "net_moment_μB_per_formula_unit": 0.0, "site_moments_μB": {"Ag": [0.34, -0.34], "O2": [0.07, -0.07], "O3": [0.07, -0.07]}, "list_of_orders": [{"order": "the ground state's order (spins opposed in all of the Ag–Ag pairs at 3.71 Å, none at 5.58 Å, none at 6.61 Å and all at 6.77 Å)", "energy_meV_per_magnetic_atom": -35}, {"order": "spins opposed in all of the Ag–Ag pairs at 3.71 Å, none at 5.58 Å, all at 6.61 Å and none at 6.77 Å", "energy_meV_per_magnetic_atom": -34}, {"order": "spins opposed in all of the Ag–Ag pairs at 3.71 Å, all at 5.58 Å, half at 6.61 Å and half at 6.77 Å", "energy_meV_per_magnetic_atom": -33}, {"order": "spins opposed in half of the Ag–Ag pairs at 3.71 Å, none at 5.58 Å, half at 6.61 Å and none at 6.77 Å", "energy_meV_per_magnetic_atom": -2.5}, {"order": "no moments", "energy_meV_per_magnetic_atom": 0}]}, "ground_state": {"method": "r²SCAN+rVV10", "program": "dft", "energy_above_hull_meV_per_atom": 6}, "notes_on_the_results": {"notes": ["By their coarse meshes of k-points, the list's energies can be several meV off.", "Spins are opposed in all of the Ag–Ag pairs at 3.71 Å. The spins form alternating (1 0 −1) layers, 3.6 Å apart.", "This is the lowest state found from 16 collinear starts. The list's distances and energies, per Ag, are from rougher runs with fewer k-points, on the structure relaxed from parallel spins. With the two compared states relaxed and with the full k-points, this state lies 38 meV per Ag below the state without moments. The list leaves out further states, from −2.3 up. In the list, the state at 0 is a metal."]}}